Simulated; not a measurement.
{"property": "local vibrational modes of a defect", "host": "wurtzite GaN", "formula": "GaN", "defect": "P on a site of N paired with P on a site of N", "symbol": "P_N–P_N", "charge": "0", "space_group_of_the_host": "P6_3mc", "series": ["Local modes of P on a site of N paired with another defect, in wurtzite GaN", "Local modes of P_N–P_N in wurtzite GaN, by charge", "Local modes of P_N–P_N(0) across hosts"], "method": "Every value is calculated by DFT, and not measured, in the plane-wave PAW program VASP 6.6.1, and is in the meta-GGA r²SCAN unless it's under another method's name. The cell has 72 sites, on the lattice of r²SCAN in our DFT code, with one mean-value k-point, a cutoff of 500 eV and the PAW files Ga_d_GW, N_GW_new and P_GW. Each run began with a rough one in PBEsol. The form and spin that it starts from were the lowest at this charge in HSE06, in a search of many sites, shapes and spins in our DFT code, on an earlier build, in which this charge is stable for some Fermi levels. That leaves out states whose carrier spreads into the host's bands. Such a search misses a lower form in about 4% of cases. r²SCAN relaxed that start, and moved the light atom (P#1) by ±0.02 Å along three axes. The other force constants began as the perfect supercell's in r²SCAN, with guessed springs for new bonds. Those that a local mode needs were then calculated, by further moves along it, until at least 95% of it lay along calculated moves. That analysis is by our own code. To compare methods, the screened hybrid HSE06 and the GGAs PBEsol and RPBE were each set to relax the defect in that cell, and to move it there along the highest of those modes, up to three (only the highest of a degenerate set), allowing for a small change in their shape. All keep that one lattice. Each method's own would change its values. There is no dispersion term, spin–orbit coupling, temperature or zero-point expansion of the lattice.", "lab_check": "For modes of heavier atoms, r²SCAN passed a check against 45 measured lines in semiconductors, with none in an oxide. It found no mode for one. Its harmonic values of the rest were 2.0% off on average and 9% at worst, and its changes between defects in one host were 8% off, with the right sign in 269 of the 270 that were over 3%. HSE06 was about 2% off, and PBEsol and RPBE 3 to 4% too low. Over both H and heavier atoms, 45 isotope shifts were 4.6% off. Most of the measured lines were read in abstracts, reviews and tables, and no mode in a gap of the host's bands was among them.", "known_error": "In 95 defects in oxides, nitrides and other crystals with wide gaps, a cell of about twice this size changed local modes by 0.5% on average and 2.6% at most, but for one that relaxed otherwise. A 2×2×2 k-mesh changed those of about 120 defects by 0.2% on average and 3% at most. Harder PAW files at 950 eV changed 115 defects' modes by 0.5% on average and 7% at most. Moving every atom changed three defects' by at most 0.2%. A mode near a band's edge can count as local in one cell and not in another, and one can be missed if it's weakly localised, above all in a gap, or if it lies mostly on a displaced neighbour. Under 1,000 cm⁻¹ HSE06's values, which come from its forces, are now and then rough. ", "definitions": "A local mode here lies outside the perfect crystal's phonon bands (over 1% above their top, or in a gap and 2.5% clear of them), and has at least 30% of its kinetic energy on the light atoms and their neighbours. The defect's other atoms may have modes of their own, which are given apart, and only where they were calculated and lie over 2% above the bands. The point group is that of the atoms within about 3 Å of the defect, to 0.05 Å. Modes that it makes degenerate are given as one, at their mean, since the cell's shape and its k-points can split them, and can lower the point group too. Wavenumbers are harmonic unless they're called anharmonic, and are for each element's commonest isotope. Whether a mode shows in infrared absorption or Raman scattering isn't calculated. A light atom's force constants and own wavenumbers are with every other atom held, along its three principal axes, and aren't lines of a spectrum. Its quartiles are those of the wavenumbers among which its kinetic energy along that axis is shared once all atoms move. Inside the host's bands these are rough, since they rest mostly on the perfect crystal's force constants, and are no sharp lines. A small v is a vacancy.", "notes": ["It probably has at least one mode outside the host's bands that wasn't calculated, and so isn't listed."], "structure_in_r²SCAN": {"shape": "One P lies on a 4-fold site of N, with 4 Ga at 2.19 to 2.21 Å. One P lies on a 4-fold site of N, with 4 Ga at 2.18 to 2.21 Å. Those two atoms are 3.29 Å apart.", "point_group": "Cs", "atoms_Å": {"P#1": "0.000 0.000 0.000", "Ga#2": "1.771 1.035 0.752", "Ga#3": "-1.644 1.169 0.857", "Ga#4": "-0.083 -2.067 0.750", "Ga#5": "-0.072 0.015 -2.207", "P#6": "-3.292 0.012 -0.004", "Ga#7": "-5.070 1.029 0.760"}, "largest_force_left_eV/Å": 0.007}, "electrons_in_r²SCAN": {"net_spin_μB": 0, "least_gap_within_one_spin_at_the_k_point_eV": 3.12, "energies_of_other_net_spins_above_it_unrelaxed_eV": {"2 μB": 3.18}}, "top_of_the_host's_phonon_bands_in_r²SCAN": "742 cm⁻¹, from the force constants of a perfect cell of 156 sites. Those lack the long-range field of the longest longitudinal optical waves, which may lie higher, or in a gap. Without that field a gap among the optical bands can also close, and a mode in it then isn't listed.", "local_modes": [{"r²SCAN_wavenumber_cm⁻¹": 496, "degeneracy": 1, "lies": "in the gap between the host's phonon bands, from 342 to 538 cm⁻¹", "motion": "It mainly stretches Ga#2–P#1.", "shares_of_its_kinetic_energy": {"P#1": 0.56, "P#6": 0.2, "Ga#2": 0.12, "Ga#3": 0.03, "Ga#7": 0.03, "Ga#4": 0.02}, "moves_for_a_longest_of_1": {"P#1": "-0.64 -0.62 -0.45", "Ga#2": "0.24 0.16 0.12", "Ga#3": "-0.11 -0.07 -0.05", "Ga#4": "0.02 0.13 -0.02", "Ga#5": "0.02 0.02 0.12", "P#6": "0.59 0.01 0.06", "Ga#7": "-0.11 0.07 0.05"}, "changes_of_bonds_with_those_moves": {"P#1–Ga#2": 1.28, "P#1–Ga#4": -0.58, "P#1–Ga#5": -0.58}, "direction_of_P#1's_move": "63° from the c axis", "by_method_cm⁻¹": {"r²SCAN": 496, "HSE06": 493, "PBEsol": 480, "RPBE": 488}, "methods'_range_as_%_of_their_mean": 3.3}, {"r²SCAN_wavenumber_cm⁻¹": 484, "degeneracy": 1, "lies": "in the gap between the host's phonon bands, from 342 to 538 cm⁻¹", "shares_of_its_kinetic_energy": {"P#1": 0.52, "P#6": 0.23, "Ga#3": 0.12, "Ga#5": 0.05, "Ga#7": 0.04}, "moves_for_a_longest_of_1": {"P#1": "0.44 -0.53 -0.72", "Ga#2": "0.02 0.03 0.03", "Ga#3": "-0.08 0.24 0.19", "Ga#4": "-0.01 0.07 0.00", "Ga#5": "-0.01 0.01 0.20", "P#6": "-0.66 0.00 -0.06", "Ga#7": "0.15 -0.08 -0.05"}, "changes_of_bonds_with_those_moves": {"P#1–Ga#2": 0.19, "P#1–Ga#3": 1.16, "P#1–Ga#4": -0.3, "P#1–Ga#5": -0.91}, "direction_of_P#1's_move": "44° from the c axis", "by_method_cm⁻¹": {"r²SCAN": 484, "HSE06": 483, "PBEsol": 470, "RPBE": 478}, "methods'_range_as_%_of_their_mean": 3.1}, {"r²SCAN_wavenumber_cm⁻¹": 479, "degeneracy": 1, "lies": "in the gap between the host's phonon bands, from 342 to 538 cm⁻¹", "shares_of_its_kinetic_energy": {"P#1": 0.72, "Ga#4": 0.13, "Ga#5": 0.07, "P#6": 0.02}, "moves_for_a_longest_of_1": {"P#1": "-0.04 0.71 -0.70", "Ga#3": "0.00 -0.06 -0.01", "Ga#4": "-0.01 -0.26 0.12", "Ga#5": "0.00 -0.02 0.21", "P#6": "0.17 -0.02 0.02"}, "changes_of_bonds_with_those_moves": {"P#1–Ga#3": -0.18, "P#1–Ga#4": 1.2, "P#1–Ga#5": -0.92}, "direction_of_P#1's_move": "46° from the c axis", "by_method_cm⁻¹": {"r²SCAN": 479, "HSE06": 478, "PBEsol": 465, "RPBE": 474}, "methods'_range_as_%_of_their_mean": 2.9}, {"r²SCAN_wavenumber_cm⁻¹": 467, "degeneracy": 1, "lies": "in the gap between the host's phonon bands, from 342 to 538 cm⁻¹", "shares_of_its_kinetic_energy": {"P#1": 0.42, "P#6": 0.3, "Ga#3": 0.13, "Ga#2": 0.06, "Ga#7": 0.06}, "moves_for_a_longest_of_1": {"P#1": "0.98 -0.18 -0.04", "Ga#2": "-0.22 -0.11 -0.08", "Ga#3": "-0.37 0.05 0.03", "P#6": "0.83 -0.05 0.02", "Ga#7": "-0.22 0.11 0.08"}, "changes_of_bonds_with_those_moves": {"P#1–Ga#2": -0.96, "P#1–Ga#3": 1.16, "P#1–Ga#4": -0.16}, "direction_of_P#1's_move": "88° from the c axis"}], "light_atoms_in_r²SCAN": [{"atom": "P#1", "neighbours_Å": {"Ga#2": 2.185, "Ga#3": 2.192, "Ga#4": 2.2, "Ga#5": 2.208}, "principal_axes": [{"axis": "0.21 0.58 0.79", "force_constant_eV/Å²": 23.3, "own_wavenumber_cm⁻¹": 452, "quartiles_cm⁻¹": [480, 480, 500]}, {"axis": "0.26 0.74 -0.61", "force_constant_eV/Å²": 22.2, "own_wavenumber_cm⁻¹": 441, "quartiles_cm⁻¹": [480, 480, 480]}, {"axis": "0.94 -0.34 0.00", "force_constant_eV/Å²": 21.0, "own_wavenumber_cm⁻¹": 430, "quartiles_cm⁻¹": [470, 470, 480]}]}], "bonds_by_method_Å": {"mean from P#1 to Ga#2, Ga#3, Ga#4 and Ga#5": {"r²SCAN": 2.196, "HSE06": 2.201, "PBEsol": 2.2, "RPBE": 2.198}}, "host_crystal": {"primitive_cell_Å": ["3.1839 0.0000 0.0000", "-1.5920 2.7574 0.0000", "0.0000 0.0000 5.1846"], "supercell_matrices": {"72 sites": [[-2, 1, 1], [2, -1, 1], [3, 3, 1]]}}, "run_times": ["r²SCAN relaxation, force constants and local modes, in VASP, in the small cell (72 atoms): 2,217 s on 16 vCPUs (Intel Xeon).", "HSE06 relaxation and displacements, in VASP, in the small cell (72 atoms): 1,935 s on 32 vCPUs (AMD EPYC).", "PBEsol relaxation and displacements, in VASP, in the small cell (72 atoms): 416 s on 16 vCPUs (Intel Xeon).", "RPBE relaxation and displacements, in VASP, in the small cell (72 atoms): 416 s on 16 vCPUs (Intel Xeon).", "r²SCAN single point at another spin, in VASP, in the small cell (72 atoms): 173 s on 16 vCPUs (AMD EPYC)."]}